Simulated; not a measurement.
{"reaction": "Cu(iPr-amd) + H2O2 → Cu(OOH) + HiPr-amd", "what": "Protolysis in the gas: the OOH of H2O2 takes the place of iPr-amd on Cu, and that leaves with its H.", "abbreviations": {"HiPr-amd": "N,N'-diisopropylacetamidine, C8H18N2", "iPr-amd": "N,N'-diisopropylacetamidinate, C8H17N2"}, "about": "One reaction of two uncharged molecules in the gas. The first is a precursor for atomic layer or chemical vapour deposition, a fragment of one or the product of its earlier exchanges, and the other a co-reactant, etchant, by-product or radical that it may meet. Such reactions run where doses overlap, and are only analogues of those on a surface. The reaction was listed by rule, so the same pair may react faster in another way, and its molecules may never have been made. Each is taken as a monomer, though some, such as BH3 and many of Al's, dimerise. Formulas show which atoms are joined, and no multiple bonds.", "method": {"program": "PySCF 2.15.1, in Gaussian basis sets with density fitting. Elements beyond Kr have scalar-relativistic core potentials, and lighter ones no relativity.", "search": "The learned potential OrbMol-v2 searched each molecule's shapes, conformers and spins. It sought the path from random guesses with the bonds half made, and by drawing the free molecules together, and followed each saddle down on both sides. Isomers of one complex are taken to interconvert freely.", "structures": "The lowest few forms of each molecule and the lowest path's saddles were relaxed in ωB97X-D3(BJ), in def2-TZVP with def2-SVP on C and H. So were that path's intermediates, and the reactants' complex and the deepest one where the potential binds them by over 34 kJ/mol, in one whole spin. That functional also gave the harmonic vibrations (by finite differences), the dipoles, the Mayer bond orders and the Hirshfeld charges, whose free atoms are spherical, spin-restricted Hartree–Fock ones.", "energies": "Single points on those structures in def2-TZVPD, with no counterpoise correction. ωB97M-V is the main method, and each molecule has the spin that is lowest in it. Open shells are unrestricted, and so is a singlet saddle, pair's complex or molecule with a partly filled d shell, where ωB97X-D3(BJ) finds that lower. Those states were tested for stability only in that functional, from which the others start. The d⁰ molecules of Cr, Ru and Os were tested too, unless a doubt says otherwise, but are taken as open shells only where all four functionals prefer that by 8 kJ/mol or more, since exact exchange favours it. Other singlet molecules are restricted and untested. r²SCAN has no exact exchange, and usually puts barriers too low. Spin–orbit coupling is left out, but for the levels of free O, OH and halogen atoms, which are from separate first-order PBE0 runs in our DFT code.", "thermal_terms": "Ideal gases at 1 bar, of rigid rotors with unscaled harmonic vibrations, each in one conformer. The entropy of modes under about 100 cm⁻¹ is damped by Grimme's formula. All the methods share these terms.", "rates": "Transition-state theory from the free reactants over each saddle, with Eckart's tunnelling. That is in series with their meeting, as hard spheres 5 Å across, and with the products' parting, by detailed balance with such a meeting (or for a single product, with its falling apart at kT/h). They're forward rates, in the limit of high pressure, with any complex in a steady state. An error of 10 kJ/mol changes one eightfold at 300 °C. The shared entropies' error can be tenfold too, and isn't in the spread."}, "known_errors": ["Against measurements on small molecules, ωB97M-V missed three of our five marks. Its reaction enthalpies are off by 7 kJ/mol on average (8%) in 27 cases with no transition metal, which passed, and by 20 (24%) in 14 with one, which missed. Its 16 rates of abstraction are off threefold on average, which passed. Its 12 other rates are off twentyfold, and their changes between like cases by 106%, which missed. The worst are its only two of transition metals: Ti(NMe2)4 with NH3 is ten million times too slow, for no known reason, and Fe(CO)4 with H2, which changes spin, 20,000 times too fast. Its 20 activation energies are off by 7 kJ/mol (42%), which missed. In that order CCSD(T), which lacks that Ti case, is off by 6%, 16%, elevenfold, eightfold and 21%. Four more cases have no calculated rate. Nearly all the rates are of silanes and germanes, and none is of Mo, W, Ru, Rh or Ir, nor of an exchange between centres, a silylation, an addition to an oxo or a transfer of O.", "In 47 random cases with a rate, most of them small, a separate search from other random starts gave one over ten times higher in 1 (2%), by 300,000 times, and over ten times lower in 2.", "DFT refines only the potential's lowest saddle for a stage, unless that fails. "], "molecules": {"Cu(iPr-amd)": {"spin": "singlet", "reacting_bonds": ["Cu–N 2.02 Å, order 0.49; summed over that group's 2 donor atoms, 0.97"], "charges_e": ["Cu +0.36"], "dipole_D": 0.46, "symmetry_number": 2}, "H2O2": {"spin": "singlet", "reacting_bonds": ["H–O 0.97 Å, order 0.98"], "dipole_D": 1.85, "symmetry_number": 2}, "Cu(OOH)": {"spin": "singlet", "reacting_bonds": ["Cu–O 1.82 Å, order 0.82; summed over that group's 2 donor atoms, 0.86"], "charges_e": ["Cu +0.43"], "dipole_D": 4.51, "symmetry_number": 1}, "HiPr-amd": {"spin": "singlet", "reacting_bonds": ["H–N 1.01 Å, order 0.98"], "dipole_D": 2.27, "symmetry_number": 1}}, "reaction_enthalpy_at_298_K_kJ_mol": {"ωB97M-V": 44.7, "PW6B95-D3(BJ)": 45.6, "PBE0-D3(BJ)": 46.3, "r²SCAN-D4": 37.0, "range": "9.3 kJ/mol, 21% of their mean size", "signs": "agree"}, "of_which_zero_point_kJ_mol": 2.9, "reaction_entropy_at_298_K_J_mol_K": 28.0, "ωB97M-V_reaction_free_energy_at_1_bar_kJ_mol": {"100 °C": 33.9, "200 °C": 30.6, "300 °C": 27.3, "400 °C": 23.9}, "paths": [{"whole_spin": "singlet", "tries": 88, "path": "The lowest found. A lower one may exist.", "stages": [{"no_barrier": "On the potential the free reactants can fall together into the products' complex with no barrier. ωB97X-D3(BJ) single points at 22 places on that approach, from +4 to -179 kJ/mol over those molecules in their lowest spins, show none over 4 kJ/mol, though one between two of them wouldn't show, and that functional and basis tend to bind more than ωB97M-V does."}], "lowest_complexes_found": [{"what": "the products' complex", "enthalpy_over_the_free_reactants_at_298_K_kJ_mol": {"ωB97M-V": -159.2, "PW6B95-D3(BJ)": -158.6, "PBE0-D3(BJ)": -161.9, "r²SCAN-D4": -191.8, "range": "33.2 kJ/mol, 20% of their mean size", "signs": "agree"}, "entropy_at_298_K_J_mol_K": -159.5, "parting": ["Cu–N 1.91 Å, order 0.60", "H–O 5.61 Å, order 0.00"], "forming": ["Cu–O 1.84 Å, order 0.79; summed over that group's 2 donor atoms, 0.84", "H–N 1.01 Å, order 0.98"], "charge_on_the_first_reactants_atoms_e": 0.35}, {"what": "the reactants' complex", "enthalpy_over_the_free_reactants_at_298_K_kJ_mol": {"ωB97M-V": -97.4, "PW6B95-D3(BJ)": -92.2, "PBE0-D3(BJ)": -101.9, "r²SCAN-D4": -121.4, "range": "29.2 kJ/mol, 28% of their mean size", "signs": "agree"}, "entropy_at_298_K_J_mol_K": -172.6, "parting": ["Cu–N 1.87 Å, order 0.68; summed over that group's 2 donor atoms, 0.73", "H–O 1.06 Å, order 0.81"], "forming": ["Cu–O 1.96 Å, order 0.42; summed over that group's 2 donor atoms, 0.46", "H–N 1.60 Å, order 0.22"], "charge_on_the_first_reactants_atoms_e": 0.03}]}], "rates": {"no_saddle": "The methods enter only by the reaction's free energy, so their agreement says nothing of the rate's error.", "°C": [100, 200, 300, 400], "log10_rate_constant_cm3_per_molecule_and_s": {"ωB97M-V": [-14.3, -12.9, -11.9, -11.3], "PW6B95-D3(BJ)": [-14.4, -13.0, -12.0, -11.3], "PBE0-D3(BJ)": [-14.5, -13.1, -12.1, -11.4], "r²SCAN-D4": [-13.2, -12.0, -11.2, -10.7], "range": [1.3, 1.1, 0.9, 0.7]}, "ωB97M-V_log10_chance_per_collision": [-4.9, -3.5, -2.6, -2.0], "ωB97M-V_limited_at_300_°C_by": "the products' parting, so this is only a ceiling, and the need to line up can make the real rate far lower"}, "doubts": ["Some of these results are doubtful; see the notes after them."], "notes_on_the_results": {"doubts": ["At 100 °C and 1 bar a complex's free energy in ωB97M-V is 99 kJ/mol under both the free reactants' and the products'. So once collisions have cooled it the pair can be held there, and the products may come far more slowly than this rate, which counts only free reactants."]}, "run_times": ["search over shapes, conformers and spins, with the learned potential OrbMol-v2, 2 runs (28 atoms): 116 to 158 s each on 16 vCPUs (AMD EPYC).", "ωB97X-D3(BJ) relaxations and vibrations, and single points in four functionals, in PySCF, 2 runs (4 to 28 atoms): 210 to 2,602 s each on 16 vCPUs (AMD EPYC).", "search over shapes, conformers and spins, with the learned potential OrbMol-v2, 2 runs (4 atoms): 11 to 14 s each on 4 vCPUs (AMD EPYC).", "ωB97X-D3(BJ) relaxations and vibrations, and single points in four functionals, in PySCF (4 atoms): 23 s on 4 vCPUs (AMD EPYC).", "ωB97X-D3(BJ) relaxations and vibrations, and single points in four functionals, in PySCF (28 atoms): 2,157 s on 8 vCPUs (AMD EPYC).", "search for a reaction's path, with the learned potential OrbMol-v2 (32 atoms): 1,685 s on 16 vCPUs (AMD EPYC).", "ωB97X-D3(BJ) single points along a path, in PySCF (32 atoms): 1,870 s on 16 vCPUs (AMD EPYC).", "ωB97X-D3(BJ) relaxation of a complex, its vibrations, and single points in four functionals, in PySCF, 2 runs (32 atoms): 4,659 to 6,045 s each on 16 vCPUs (AMD EPYC)."]}